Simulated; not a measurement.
{"series": "Reactions of TaCl5 in the gas: exchange at Ta–Cl", "what_changes": "the other molecule", "about": "These values are gathered from the members' own records, and the series may have further members that aren't given here. A pair of members is compared in the methods that have both. The methods disagree on it if two put it in opposite orders, each by more than any stated margin, and it's otherwise too close to tell if one is within that margin. Signs are counted likewise. A percentage is null where the mean size is within the margin. Agreement between methods doesn't show that they're right.", "quantities": [{"quantity": "the reaction's enthalpy at 298 K, in kJ/mol", "methods_and_checks": ["Single points in def2-TZVPD in PySCF, on ωB97X-D3(BJ) structures (or in a few cases ωB97X-V's) that the learned potential OrbMol-v2 proposed, with harmonic thermal terms. Each is one reaction of free molecules in the gas, which was listed by rule, and the pair may react faster in another way. Against measurements on small molecules, ωB97M-V missed three of our five marks. Its reaction enthalpies are off by 7 kJ/mol on average (8%) in 27 cases with no transition metal, which passed, and by 20 (24%) in 14 with one, which missed. Its 16 rates of abstraction are off threefold on average, which passed. Its 12 other rates are off twentyfold, and their changes between like cases by 106%, which missed. The worst are its only two of transition metals: Ti(NMe2)4 with NH3 is ten million times too slow, for no known reason, and Fe(CO)4 with H2, which changes spin, 20,000 times too fast. Its 20 activation energies are off by 7 kJ/mol (42%), which missed. In that order CCSD(T), which lacks that Ti case, is off by 6%, 16%, elevenfold, eightfold and 21%. Four more cases have no calculated rate. Nearly all the rates are of silanes and germanes, and none is of Mo, W, Ru, Rh or Ir, nor of an exchange between centres, a silylation, an addition to an oxo or a transfer of O."], "members": [{"member": "TaCl5 + (CH3)2NNH2 → Ta(CH3N(CH3)NH)Cl4 + HCl", "ωB97M-V": -33.3, "PW6B95-D3(BJ)": -26.6, "PBE0-D3(BJ)": -25.9, "r²SCAN-D4": -19.5}, {"member": "TaCl5 + (CH3)3CNH2 → Ta((CH3)3CNH)Cl4 + HCl", "ωB97M-V": 10.4, "PW6B95-D3(BJ)": 17.0, "PBE0-D3(BJ)": 16.2, "r²SCAN-D4": 21.6}, {"member": "TaCl5 + Al(C2H5)3 → Ta(C2H5)Cl4 + Al(C2H5)2Cl", "note": "Its own record has doubts.", "ωB97M-V": -59.6, "PW6B95-D3(BJ)": -55.2, "PBE0-D3(BJ)": -55.0, "r²SCAN-D4": -53.0}, {"member": "TaCl5 + Al(CH3)3 → Ta(CH3)Cl4 + Al(CH3)2Cl", "ωB97M-V": -47.1, "PW6B95-D3(BJ)": -41.2, "PBE0-D3(BJ)": -42.2, "r²SCAN-D4": -40.3}, {"member": "TaCl5 + Al(N(CH3)2)3 → Ta(N(CH3)2)Cl4 + Al(N(CH3)2)2Cl", "note": "Its own record has doubts.", "ωB97M-V": -79.0, "PW6B95-D3(BJ)": -75.0, "PBE0-D3(BJ)": -77.3, "r²SCAN-D4": -73.9}, {"member": "TaCl5 + AlH(CH3)2 → TaHCl4 + Al(CH3)2Cl", "ωB97M-V": -56.1, "PW6B95-D3(BJ)": -48.8, "PBE0-D3(BJ)": -51.2, "r²SCAN-D4": -48.0}, {"member": "TaCl5 + AlH3 → TaHCl4 + AlH2Cl", "ωB97M-V": -46.8, "PW6B95-D3(BJ)": -39.8, "PBE0-D3(BJ)": -41.7, "r²SCAN-D4": -39.0}, {"member": "TaCl5 + AlI3 → TaCl4I + AlClI2", "ωB97M-V": 5.1, "PW6B95-D3(BJ)": 2.4, "PBE0-D3(BJ)": 4.7, "r²SCAN-D4": 4.5}, {"member": "TaCl5 + BH3 → TaHCl4 + BH2Cl", "ωB97M-V": 17.5, "PW6B95-D3(BJ)": 21.9, "PBE0-D3(BJ)": 18.5, "r²SCAN-D4": 25.0}, {"member": "TaCl5 + CH3C(O)OH → Ta(CH3C(O)O)Cl4 + HCl", "note": "Its own record has doubts.", "ωB97M-V": -44.4, "PW6B95-D3(BJ)": -35.8, "PBE0-D3(BJ)": -30.5, "r²SCAN-D4": -39.1}, {"member": "TaCl5 + CH3CH(CH3)OH → Ta(CH3CH(CH3)O)Cl4 + HCl", "note": "Its own record has doubts.", "ωB97M-V": -45.9, "PW6B95-D3(BJ)": -38.6, "PBE0-D3(BJ)": -37.0, "r²SCAN-D4": -39.7}, {"member": "TaCl5 + CH3CH2OH → Ta(CH3CH2O)Cl4 + HCl", "note": "Its own record has doubts.", "ωB97M-V": -42.4, "PW6B95-D3(BJ)": -35.1, "PBE0-D3(BJ)": -33.4, "r²SCAN-D4": -37.0}, {"member": "TaCl5 + CH3OH → Ta(CH3O)Cl4 + HCl", "note": "Its own record has doubts.", "ωB97M-V": -38.7, "PW6B95-D3(BJ)": -33.3, "PBE0-D3(BJ)": -31.3, "r²SCAN-D4": -35.9}, {"member": "TaCl5 + CH3SH → Ta(CH3S)Cl4 + HCl", "ωB97M-V": 21.0, "PW6B95-D3(BJ)": 17.2, "PBE0-D3(BJ)": 15.9, "r²SCAN-D4": 19.2}, {"member": "TaCl5 + Ga(CH3)3 → Ta(CH3)Cl4 + Ga(CH3)2Cl", "note": "Its own record has doubts.", "ωB97M-V": -24.5, "PW6B95-D3(BJ)": -20.5, "PBE0-D3(BJ)": -21.3, "r²SCAN-D4": -18.9}, {"member": "TaCl5 + GeH4 → TaHCl4 + GeH3Cl", "ωB97M-V": 50.8, "PW6B95-D3(BJ)": 57.1, "PBE0-D3(BJ)": 55.1, "r²SCAN-D4": 63.0}, {"member": "TaCl5 + H2O2 → Ta(OOH)Cl4 + HCl", "ωB97M-V": -22.5, "PW6B95-D3(BJ)": -15.8, "PBE0-D3(BJ)": -12.4, "r²SCAN-D4": -25.6}, {"member": "TaCl5 + HBr → TaBrCl4 + HCl", "ωB97M-V": 3.5, "PW6B95-D3(BJ)": 0.8, "PBE0-D3(BJ)": 0.8, "r²SCAN-D4": 3.4}, {"member": "TaCl5 + HCOOH → Ta(HCOO)Cl4 + HCl", "ωB97M-V": -28.4, "PW6B95-D3(BJ)": -19.9, "PBE0-D3(BJ)": -14.0, "r²SCAN-D4": -23.3}, {"member": "TaCl5 + HI → TaCl4I + HCl", "ωB97M-V": 17.1, "PW6B95-D3(BJ)": 10.4, "PBE0-D3(BJ)": 10.3, "r²SCAN-D4": 16.3}, {"member": "TaCl5 + HN(CH3)2 → Ta(N(CH3)2)Cl4 + HCl", "note": "Its own record has doubts.", "ωB97M-V": 1.6, "PW6B95-D3(BJ)": 7.0, "PBE0-D3(BJ)": 6.4, "r²SCAN-D4": 8.7}, {"member": "TaCl5 + In(CH3)3 → Ta(CH3)Cl4 + In(CH3)2Cl", "ωB97M-V": -36.1, "PW6B95-D3(BJ)": -33.0, "PBE0-D3(BJ)": -33.8, "r²SCAN-D4": -33.2}, {"member": "TaCl5 + N2H4 → Ta(NH2NH)Cl4 + HCl", "note": "Its own record has doubts.", "ωB97M-V": -27.7, "PW6B95-D3(BJ)": -23.8, "PBE0-D3(BJ)": -23.0, "r²SCAN-D4": -20.7}, {"member": "TaCl5 + PH3 → Ta(PH2)Cl4 + HCl", "ωB97M-V": 84.3, "PW6B95-D3(BJ)": 82.0, "PBE0-D3(BJ)": 76.7, "r²SCAN-D4": 85.4}, {"member": "TaCl5 + Si2Cl6 → Ta(SiCl3)Cl4 + SiCl4", "note": "Its own record has doubts.", "ωB97M-V": 22.5, "PW6B95-D3(BJ)": 24.2, "PBE0-D3(BJ)": 33.3, "r²SCAN-D4": 39.2}, {"member": "TaCl5 + Si2H6 → Ta(SiH3)Cl4 + SiH3Cl", "ωB97M-V": 24.5, "PW6B95-D3(BJ)": 31.9, "PBE0-D3(BJ)": 34.2, "r²SCAN-D4": 42.0}, {"member": "TaCl5 + Si2H6 → TaHCl4 + SiH3SiH2Cl", "ωB97M-V": 30.5, "PW6B95-D3(BJ)": 38.3, "PBE0-D3(BJ)": 35.7, "r²SCAN-D4": 42.5}, {"member": "TaCl5 + SiH(CH3)3 → TaHCl4 + SiCl(CH3)3", "ωB97M-V": 0.4, "PW6B95-D3(BJ)": 10.1, "PBE0-D3(BJ)": 6.3, "r²SCAN-D4": 11.9}, {"member": "TaCl5 + SiH2Cl2 → Ta(SiHCl2)Cl4 + HCl", "note": "Its own record has doubts.", "ωB97M-V": 112.4, "PW6B95-D3(BJ)": 107.7, "PBE0-D3(BJ)": 107.8, "r²SCAN-D4": 123.8}, {"member": "TaCl5 + SiH2Cl2 → TaHCl4 + SiHCl3", "ωB97M-V": 21.5, "PW6B95-D3(BJ)": 30.1, "PBE0-D3(BJ)": 27.0, "r²SCAN-D4": 31.9}, {"member": "TaCl5 + SiH2I2 → TaCl4I + SiH2ClI", "ωB97M-V": 1.6, "PW6B95-D3(BJ)": -1.6, "PBE0-D3(BJ)": 1.2, "r²SCAN-D4": 2.2}, {"member": "TaCl5 + SiH3N(CH3)2 → Ta(N(CH3)2)Cl4 + SiH3Cl", "ωB97M-V": -38.0, "PW6B95-D3(BJ)": -35.2, "PBE0-D3(BJ)": -35.7, "r²SCAN-D4": -33.7}, {"member": "TaCl5 + SiH4 → Ta(SiH3)Cl4 + HCl", "ωB97M-V": 117.3, "PW6B95-D3(BJ)": 118.9, "PBE0-D3(BJ)": 112.1, "r²SCAN-D4": 127.5}, {"member": "TaCl5 + SiHCl3 → Ta(SiCl3)Cl4 + HCl", "note": "Its own record has doubts.", "ωB97M-V": 117.6, "PW6B95-D3(BJ)": 111.3, "PBE0-D3(BJ)": 112.3, "r²SCAN-D4": 128.5}, {"member": "TaCl5 + Zn(C2H5)2 → Ta(C2H5)Cl4 + Zn(C2H5)Cl", "ωB97M-V": -47.0, "PW6B95-D3(BJ)": -43.0, "PBE0-D3(BJ)": -43.2, "r²SCAN-D4": -38.3}], "agreement": {"margin": 4.0, "all methods": {"on_each_member's_sign": {"agree": 30, "disagree": 0, "too_close_to_tell": 5}, "on_each_pair's_order": {"agree": 523, "disagree": 8, "too_close_to_tell": 64}}, "PW6B95-D3(BJ) against ωB97M-V": {"on_each_member's_sign": {"agree": 30, "disagree": 0, "too_close_to_tell": 5}, "on_each_pair's_order": {"agree": 539, "disagree": 2, "too_close_to_tell": 54}, "mean_difference": 3.54, "mean_absolute_difference_as_percent_of_the_mean_size": 13.7, "mean_absolute_difference_in_changes_between_members_as_percent_of_their_mean_size": 9.3}, "PBE0-D3(BJ) against ωB97M-V": {"on_each_member's_sign": {"agree": 31, "disagree": 0, "too_close_to_tell": 4}, "on_each_pair's_order": {"agree": 536, "disagree": 2, "too_close_to_tell": 57}, "mean_difference": 3.53, "mean_absolute_difference_as_percent_of_the_mean_size": 14.5, "mean_absolute_difference_in_changes_between_members_as_percent_of_their_mean_size": 11.6}, "r²SCAN-D4 against ωB97M-V": {"on_each_member's_sign": {"agree": 31, "disagree": 0, "too_close_to_tell": 4}, "on_each_pair's_order": {"agree": 531, "disagree": 4, "too_close_to_tell": 60}, "mean_difference": 6.73, "mean_absolute_difference_as_percent_of_the_mean_size": 18.0, "mean_absolute_difference_in_changes_between_members_as_percent_of_their_mean_size": 10.6}}}, {"quantity": "the enthalpy of the fastest path's highest saddle over the free reactants at 298 K, in kJ/mol", "methods_and_checks": ["Single points in def2-TZVPD in PySCF, on ωB97X-D3(BJ) structures (or in a few cases ωB97X-V's) that the learned potential OrbMol-v2 proposed, with harmonic thermal terms. Each is one reaction of free molecules in the gas, which was listed by rule, and the pair may react faster in another way. Against measurements on small molecules, ωB97M-V missed three of our five marks. Its reaction enthalpies are off by 7 kJ/mol on average (8%) in 27 cases with no transition metal, which passed, and by 20 (24%) in 14 with one, which missed. Its 16 rates of abstraction are off threefold on average, which passed. Its 12 other rates are off twentyfold, and their changes between like cases by 106%, which missed. The worst are its only two of transition metals: Ti(NMe2)4 with NH3 is ten million times too slow, for no known reason, and Fe(CO)4 with H2, which changes spin, 20,000 times too fast. Its 20 activation energies are off by 7 kJ/mol (42%), which missed. In that order CCSD(T), which lacks that Ti case, is off by 6%, 16%, elevenfold, eightfold and 21%. Four more cases have no calculated rate. Nearly all the rates are of silanes and germanes, and none is of Mo, W, Ru, Rh or Ir, nor of an exchange between centres, a silylation, an addition to an oxo or a transfer of O."], "members": [{"member": "TaCl5 + (CH3)2NNH2 → Ta(CH3N(CH3)NH)Cl4 + HCl", "ωB97M-V": -9.1, "PW6B95-D3(BJ)": -8.3, "PBE0-D3(BJ)": -13.7, "r²SCAN-D4": -14.5}, {"member": "TaCl5 + (CH3)3CNH2 → Ta((CH3)3CNH)Cl4 + HCl", "ωB97M-V": 27.0, "PW6B95-D3(BJ)": 29.2, "PBE0-D3(BJ)": 24.7, "r²SCAN-D4": 26.3}, {"member": "TaCl5 + Al(C2H5)3 → Ta(C2H5)Cl4 + Al(C2H5)2Cl", "note": "Its own record has doubts.", "ωB97M-V": -75.5, "PW6B95-D3(BJ)": -77.1, "PBE0-D3(BJ)": -67.1, "r²SCAN-D4": -59.4}, {"member": "TaCl5 + Al(N(CH3)2)3 → Ta(N(CH3)2)Cl4 + Al(N(CH3)2)2Cl", "note": "Its own record has doubts.", "ωB97M-V": -78.9, "PW6B95-D3(BJ)": -83.7, "PBE0-D3(BJ)": -72.9, "r²SCAN-D4": -64.1}, {"member": "TaCl5 + CH3C(O)OH → Ta(CH3C(O)O)Cl4 + HCl", "note": "Its own record has doubts.", "ωB97M-V": -12.6, "PW6B95-D3(BJ)": -5.1, "PBE0-D3(BJ)": -1.6, "r²SCAN-D4": -6.2}, {"member": "TaCl5 + CH3CH(CH3)OH → Ta(CH3CH(CH3)O)Cl4 + HCl", "note": "Its own record has doubts.", "ωB97M-V": -20.6, "PW6B95-D3(BJ)": -15.7, "PBE0-D3(BJ)": -19.9, "r²SCAN-D4": -27.2}, {"member": "TaCl5 + CH3CH2OH → Ta(CH3CH2O)Cl4 + HCl", "note": "Its own record has doubts.", "ωB97M-V": -17.3, "PW6B95-D3(BJ)": -12.6, "PBE0-D3(BJ)": -16.6, "r²SCAN-D4": -24.6}, {"member": "TaCl5 + CH3OH → Ta(CH3O)Cl4 + HCl", "note": "Its own record has doubts.", "ωB97M-V": -13.9, "PW6B95-D3(BJ)": -7.9, "PBE0-D3(BJ)": -12.7, "r²SCAN-D4": -21.4}, {"member": "TaCl5 + CH3SH → Ta(CH3S)Cl4 + HCl", "ωB97M-V": 21.5, "PW6B95-D3(BJ)": 14.1, "PBE0-D3(BJ)": 5.5, "r²SCAN-D4": 6.7}, {"member": "TaCl5 + Ga(CH3)3 → Ta(CH3)Cl4 + Ga(CH3)2Cl", "note": "Its own record has doubts.", "ωB97M-V": -21.3, "PW6B95-D3(BJ)": -21.4, "PBE0-D3(BJ)": -20.0, "r²SCAN-D4": -18.9}, {"member": "TaCl5 + GeH4 → TaHCl4 + GeH3Cl", "ωB97M-V": 86.7, "PW6B95-D3(BJ)": 83.0, "PBE0-D3(BJ)": 82.4, "r²SCAN-D4": 90.3}, {"member": "TaCl5 + H2O2 → Ta(OOH)Cl4 + HCl", "ωB97M-V": 10.5, "PW6B95-D3(BJ)": 14.3, "PBE0-D3(BJ)": 9.0, "r²SCAN-D4": -4.4}, {"member": "TaCl5 + HBr → TaBrCl4 + HCl", "ωB97M-V": 18.2, "PW6B95-D3(BJ)": 12.9, "PBE0-D3(BJ)": 5.1, "r²SCAN-D4": 4.2}, {"member": "TaCl5 + HCOOH → Ta(HCOO)Cl4 + HCl", "ωB97M-V": -6.7, "PW6B95-D3(BJ)": -0.1, "PBE0-D3(BJ)": 4.0, "r²SCAN-D4": -1.3}, {"member": "TaCl5 + HI → TaCl4I + HCl", "ωB97M-V": 30.6, "PW6B95-D3(BJ)": 20.7, "PBE0-D3(BJ)": 13.4, "r²SCAN-D4": 15.9}, {"member": "TaCl5 + HN(CH3)2 → Ta(N(CH3)2)Cl4 + HCl", "note": "Its own record has doubts.", "ωB97M-V": 32.5, "PW6B95-D3(BJ)": 35.0, "PBE0-D3(BJ)": 30.9, "r²SCAN-D4": 28.4}, {"member": "TaCl5 + N2H4 → Ta(NH2NH)Cl4 + HCl", "note": "Its own record has doubts.", "ωB97M-V": -8.9, "PW6B95-D3(BJ)": -7.7, "PBE0-D3(BJ)": -15.3, "r²SCAN-D4": -15.5}, {"member": "TaCl5 + PH3 → Ta(PH2)Cl4 + HCl", "ωB97M-V": 92.5, "PW6B95-D3(BJ)": 86.8, "PBE0-D3(BJ)": 73.0, "r²SCAN-D4": 80.7}, {"member": "TaCl5 + Si2Cl6 → Ta(SiCl3)Cl4 + SiCl4", "note": "Its own record has doubts.", "ωB97M-V": 167.9, "PW6B95-D3(BJ)": 150.5, "PBE0-D3(BJ)": 162.4, "r²SCAN-D4": 175.2}, {"member": "TaCl5 + Si2H6 → TaHCl4 + SiH3SiH2Cl", "ωB97M-V": 72.2, "PW6B95-D3(BJ)": 67.7, "PBE0-D3(BJ)": 67.0, "r²SCAN-D4": 76.5}, {"member": "TaCl5 + SiH(CH3)3 → TaHCl4 + SiCl(CH3)3", "ωB97M-V": 43.2, "PW6B95-D3(BJ)": 42.1, "PBE0-D3(BJ)": 40.7, "r²SCAN-D4": 49.2}, {"member": "TaCl5 + SiH2Cl2 → Ta(SiHCl2)Cl4 + HCl", "note": "Its own record has doubts.", "ωB97M-V": 152.4, "PW6B95-D3(BJ)": 140.5, "PBE0-D3(BJ)": 129.0, "r²SCAN-D4": 138.6}, {"member": "TaCl5 + SiH2Cl2 → TaHCl4 + SiHCl3", "ωB97M-V": 66.3, "PW6B95-D3(BJ)": 58.4, "PBE0-D3(BJ)": 57.3, "r²SCAN-D4": 64.7}, {"member": "TaCl5 + SiH2I2 → TaCl4I + SiH2ClI", "ωB97M-V": 65.8, "PW6B95-D3(BJ)": 53.4, "PBE0-D3(BJ)": 57.4, "r²SCAN-D4": 69.7}, {"member": "TaCl5 + SiH3N(CH3)2 → Ta(N(CH3)2)Cl4 + SiH3Cl", "ωB97M-V": 5.8, "PW6B95-D3(BJ)": 3.8, "PBE0-D3(BJ)": 10.2, "r²SCAN-D4": 16.9}, {"member": "TaCl5 + SiH4 → Ta(SiH3)Cl4 + HCl", "ωB97M-V": 146.1, "PW6B95-D3(BJ)": 137.6, "PBE0-D3(BJ)": 126.4, "r²SCAN-D4": 136.6}, {"member": "TaCl5 + SiHCl3 → Ta(SiCl3)Cl4 + HCl", "note": "Its own record has doubts.", "ωB97M-V": 151.5, "PW6B95-D3(BJ)": 133.6, "PBE0-D3(BJ)": 128.6, "r²SCAN-D4": 139.4}], "agreement": {"margin": 4.0, "all methods": {"on_each_member's_sign": {"agree": 23, "disagree": 1, "too_close_to_tell": 3}, "on_each_pair's_order": {"agree": 314, "disagree": 7, "too_close_to_tell": 30}}, "PW6B95-D3(BJ) against ωB97M-V": {"on_each_member's_sign": {"agree": 25, "disagree": 0, "too_close_to_tell": 2}, "on_each_pair's_order": {"agree": 327, "disagree": 0, "too_close_to_tell": 24}, "mean_difference": -3.03, "mean_absolute_difference_as_percent_of_the_mean_size": 11.2, "mean_absolute_difference_in_changes_between_members_as_percent_of_their_mean_size": 11.0}, "PBE0-D3(BJ) against ωB97M-V": {"on_each_member's_sign": {"agree": 25, "disagree": 0, "too_close_to_tell": 2}, "on_each_pair's_order": {"agree": 320, "disagree": 3, "too_close_to_tell": 28}, "mean_difference": -5.14, "mean_absolute_difference_as_percent_of_the_mean_size": 15.6, "mean_absolute_difference_in_changes_between_members_as_percent_of_their_mean_size": 15.2}, "r²SCAN-D4 against ωB97M-V": {"on_each_member's_sign": {"agree": 25, "disagree": 1, "too_close_to_tell": 1}, "on_each_pair's_order": {"agree": 323, "disagree": 4, "too_close_to_tell": 24}, "mean_difference": -2.37, "mean_absolute_difference_as_percent_of_the_mean_size": 15.6, "mean_absolute_difference_in_changes_between_members_as_percent_of_their_mean_size": 14.8}}}]}